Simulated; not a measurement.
{"subject": "Diffusion of W along the coincidence interface of Mo(110) with Si-terminated 3C-SiC(111)", "series": ["Solutes and the host's own atoms diffusing along the coincidence interface of Mo(110) with Si-terminated 3C-SiC(111), in which the moving element changes", "Diffusion of W along interfaces of Mo (bcc), in which the liner or cap changes"], "method": "Plane-wave PAW r²SCAN, at a cutoff of 450 eV, with no spin–orbit coupling, zero-point energy, tunnelling or entropy. The periodic cell has 150 sites and one defect, 8.2 Å from its images. Its size is fixed, as are the atoms at its second interface, 13.0 Å away through the Mo and 10.1 Å on the other side. The perfect crystal's cell has 128 sites, and meshes that are about as dense. A learned potential proposed the defect's forms and the hops between them, some of several atoms at once, from 4.5 Å into the Mo, where heights are negative, to 1.0 Å beyond the interface. The guest wasn't tried on the sites of the SiC or inside that, where it may lie lower. An optimiser of ours then relaxed on r²SCAN's forces the forms that might be lowest, and the forms and saddles of the lowest routes, aiming at 0.03 eV/Å, on 5 k-points and with a Gaussian smearing of 0.25 eV. Those runs had no spin. It passed by those of the host's hops that the potential, corrected by the case's DFT results, put about 0.3 eV or more under their route's top. For some lesser hop it found only a path that stays under the route's top, and no saddle. Hops in which atoms pass from site to site in a ring round the cell were left out. Each relaxed hop was traced from end to end, in steps that move no atom by more than about 1 Å, so a short one may have no points but its ends and its top. No frequencies were calculated. Each energy is a single point on 30 k-points, with a search for lower electronic states, extrapolated from a smearing of 0.15 eV. There the program solves a few k-points and interpolates to the rest, and the search's trials take a coarser mesh. The other methods are such single points on r²SCAN's deciding structures, on 30 k-points, scaled to their own volume of Mo: PBEsol (390 eV, lengths × 0.9932) and RPBE (390 eV, lengths × 1.008). Lengths, charges and moments are r²SCAN's. A route is a chain of hops that carries W on without end, at least partly along the named direction, and its migration barrier is its highest point over that defect's lowest form. A guest and its vacancy or extra atom travel together, within about half the cell's width, so routes on which they part are left out. Each activation energy counts from the lowest state in its own cell, so where the interface binds the mover it can have a higher one than the crystal and still carry more. An activation energy adds the cost of forming that defect from the lowest state of W in the same cell, with the host's atoms taken from or given to the perfect crystal.", "known_errors": "In random cases without a gap, a second search, twice as hard and on another potential, changed the easiest direction's value by 0.03 eV on average (2% of the mean value), and by over 0.1 eV in 4 of 32, and the other direction's by 0.02 eV on average (1% of the mean value), and by over 0.1 eV in 3 of 32. In tests, mostly of metals' grain boundaries, a new search in a cell of about twice the area changed the easiest direction's value by 0.15 eV on average (8% of the mean value), and by over 0.1 eV in 7 of 12, and the other direction's by 0.13 eV on average (6% of the mean value), and by over 0.1 eV in 3 of 11. One ordered boundary or interface at 0 K isn't a real one, which is more disordered and has many routes.", "lab_check": "This sort missed its lab check, of activation energies along wires' interfaces. Differences between liners or caps were off by 0.39 eV, or 128% of their measured size. Real liners and caps are often amorphous, and ours are crystals.", "clean_interface": {"method": "r²SCAN", "surface_cells_of_wire_and_partner": [6, 5], "angle_between_their_shortest_lattice_vectors_deg": 19.5, "wire_strain_percent": 0, "partner_principal_strains_percent": [2.3, 0.2], "wire_thickness_A": 13.0, "partner_thickness_A": 10.2, "wire_atoms_in_a_full_layer": 12, "wire_atoms_added_at_the_interface": -2, "wires_outer_layers": [{"atoms": 10, "spacing_from_the_partners_first_layer_A": 1.9}], "pairs_across_the_interface": {"Mo-C": {"shortest_A": 2.52, "within_2.76_A": {"pairs_per_nm2": 11.9, "mean_A": 2.53}}, "Mo-Si": {"shortest_A": 2.52, "within_3.18_A": {"pairs_per_nm2": 35.6, "mean_A": 2.62}}}, "work_of_separation_J_m2": 4.15, "parted_face": "The faces keep the interface's own arrangement or number of atoms, so they aren't both perfect.", "work_of_adhesion_against_a_perfect_face_J_m2": 3.71, "work_of_parting_one_layer_within_the_wire_J_m2": 5.89, "found_by": "learned potentials' searches over translations and the number of the wire's atoms, with the lowest forms relaxed in r²SCAN. The orientation and termination were chosen, and the interface was kept sharp."}, "doubts": ["Some of these results are doubtful; see the notes after them."], "in_the_perfect_crystal": [{"defect": "W on a site", "searched": {"PET-MAD": {"starts": 5, "forms": 1}, "r²SCAN": {"forms": 1}}, "forms": [{"form": "A", "W": {"neighbours_A": {"Mo": [2.73, 2.73, 2.73, 2.73, 2.73, 2.73, 2.73, 2.73, 3.15, 3.15, 3.15, 3.15, 3.15, 3.15]}, "next_atom_beyond_those_A": 4.46, "Voronoi_volume_A3": 15.7, "from_the_nearest_Mo_site_A": 0.0, "Bader_charge_e": -0.18}, "over_the_lowest_form_eV": {"r²SCAN": 0.0}}], "lowest_form_over_the_lowest_state_of_W_here_eV": {"r²SCAN": 0.0, "PBEsol": 0.0, "RPBE": 0.0}}, {"defect": "W in place of Mo, with one Mo vacancy", "searched": {"PET-MAD": {"starts": 25, "forms": 6, "paths": 16}, "r²SCAN": {"forms": 6, "paths": 1}}, "forms": [{"form": "A", "W": {"neighbours_A": {"Mo": [2.71, 2.71, 2.71, 2.71, 2.75, 2.75, 2.75, 2.75, 3.14, 3.14, 3.14, 3.14, 3.18]}, "next_atom_beyond_those_A": 4.41, "Voronoi_volume_A3": 15.9, "from_the_nearest_Mo_site_A": 0.03, "Bader_charge_e": -0.25}, "emptiest_Mo_site_before_it_was_emptied": {"neighbours_A": {"Mo": [2.73, 2.73, 2.73, 2.73, 2.73, 2.73, 2.73, 2.73, 3.15, 3.15, 3.15, 3.15, 3.15, 3.15]}, "next_atom_beyond_those_A": 4.46, "Voronoi_volume_A3": 15.6}, "nearest_atom_to_that_site_now_A": 2.71, "W_to_that_A": 3.12, "over_the_lowest_form_eV": {"r²SCAN": 0.0}}, {"form": "B", "W": {"neighbours_A": {"Mo": [2.7, 2.71, 2.71, 2.73, 2.73, 2.73, 2.73, 3.12, 3.13, 3.13, 3.16, 3.16, 3.16]}, "next_atom_beyond_those_A": 4.43, "Voronoi_volume_A3": 17.1, "from_the_nearest_Mo_site_A": 0.02, "Bader_charge_e": -0.12}, "emptiest_Mo_site_before_it_was_emptied": {"neighbours_A": {"Mo": [2.73, 2.73, 2.73, 2.73, 2.73, 2.73, 2.73, 2.73, 3.15, 3.15, 3.15, 3.15, 3.15, 3.15]}, "next_atom_beyond_those_A": 4.46, "Voronoi_volume_A3": 15.6}, "nearest_atom_to_that_site_now_A": 2.7, "W_to_that_A": 2.71, "over_the_lowest_form_eV": {"r²SCAN": 0.05}}], "lowest_form_over_the_lowest_state_of_W_here_eV": {"r²SCAN": 3.06, "PBEsol": 2.98, "RPBE": 2.76}, "main_hops": [{"hop": 1, "between_forms": ["B", "B"], "atoms_that_move_A": [["W", 2.69]], "W_at_the_top": {"neighbours_A": {"Mo": [2.67, 2.67, 2.67, 2.67, 2.67, 2.67]}, "next_atom_beyond_those_A": 3.37, "Voronoi_volume_A3": 19.4, "Bader_charge_e": -0.01}, "top_over_its_two_ends_eV": {"r²SCAN": [1.6, 1.6]}, "top_over_the_lowest_form_eV": {"r²SCAN": 1.65}}], "lowest_route_in_any_direction": {"hops_in_a_repeat": 5, "repeat_A": 2.74, "highest_hop": 1, "migration_barrier_eV": {"r²SCAN": 1.65, "PBEsol": 1.5, "RPBE": 1.46}}}, {"defect": "W as an interstitial, or on a site beside an interstitial Mo atom", "not_calculated": "The learned potential put this defect's forms, and any routes that it found, over 1 eV above another's."}], "at_the_interface": [{"defect": "W on a site", "searched": {"PET-MAD": {"starts": 27, "forms": 11}, "r²SCAN": {"forms": 6}}, "forms": [{"form": "A", "W": {"height_A": -3.15, "neighbours_A": {"Mo": [2.61, 2.7, 2.71, 2.73, 2.75, 2.8, 2.83, 2.9, 2.98, 3.01, 3.16, 3.21, 3.21]}, "next_atom_beyond_those_A": 4.16, "Voronoi_volume_A3": 16.0, "from_the_nearest_Mo_site_A": 0.01, "Bader_charge_e": -0.15}, "over_the_lowest_form_eV": {"r²SCAN": 0.0}}, {"form": "B", "W": {"height_A": -3.16, "neighbours_A": {"Mo": [2.53, 2.71, 2.72, 2.74, 2.75, 2.78, 2.8, 2.99, 3.01, 3.11, 3.16, 3.2, 3.22]}, "next_atom_beyond_those_A": 3.98, "Voronoi_volume_A3": 16.0, "from_the_nearest_Mo_site_A": 0.02, "Bader_charge_e": -0.12}, "over_the_lowest_form_eV": {"r²SCAN": 0.02}}, {"form": "C", "W": {"height_A": -3.16, "neighbours_A": {"Mo": [2.63, 2.66, 2.69, 2.7, 2.76, 2.77, 2.78, 2.96, 2.97, 3.13, 3.18, 3.2, 3.21]}, "next_atom_beyond_those_A": 3.96, "Voronoi_volume_A3": 16.0, "from_the_nearest_Mo_site_A": 0.01, "Bader_charge_e": -0.15}, "over_the_lowest_form_eV": {"r²SCAN": 0.04}}], "lowest_form_over_the_lowest_state_of_W_here_eV": {"r²SCAN": 0.0, "PBEsol": 0.0, "RPBE": 0.0}}, {"defect": "W in place of Mo, with one Mo vacancy", "searched": {"PET-MAD": {"starts": 249, "forms": 229, "paths": 682}, "r²SCAN": {"forms": 32, "paths": 13, "further_tops_looked_at": 14}}, "forms": [{"form": "A", "W": {"height_A": -3.11, "neighbours_A": {"Mo": [2.61, 2.72, 2.74, 2.76, 2.77, 2.79, 2.82, 2.84, 2.98, 3.02, 3.14, 3.16, 3.21]}, "next_atom_beyond_those_A": 4.13, "Voronoi_volume_A3": 16.0, "from_the_nearest_Mo_site_A": 0.11, "Bader_charge_e": -0.14}, "emptiest_Mo_site_before_it_was_emptied": {"height_A": -0.94, "neighbours_A": {"Mo": [2.45, 2.75, 3.0, 3.02, 3.05], "Si": [2.52, 2.62, 2.75], "C": [2.53]}, "next_atom_beyond_those_A": 3.13, "Voronoi_volume_A3": 16.7}, "nearest_atom_to_that_site_now_A": 2.2, "W_to_that_A": 4.05, "over_the_lowest_form_eV": {"r²SCAN": 0.0}}, {"form": "B", "W": {"height_A": -3.18, "neighbours_A": {"Mo": [2.63, 2.68, 2.69, 2.71, 2.74, 2.76, 2.8, 2.82, 3.05, 3.12, 3.16, 3.2]}, "next_atom_beyond_those_A": 4.1, "Voronoi_volume_A3": 16.2, "from_the_nearest_Mo_site_A": 0.11, "Bader_charge_e": -0.24}, "emptiest_Mo_site_before_it_was_emptied": {"height_A": -0.94, "neighbours_A": {"Mo": [2.45, 2.75, 3.0, 3.02, 3.05], "Si": [2.52, 2.62, 2.75], "C": [2.53]}, "next_atom_beyond_those_A": 3.13, "Voronoi_volume_A3": 16.7}, "nearest_atom_to_that_site_now_A": 2.2, "W_to_that_A": 3.07, "over_the_lowest_form_eV": {"r²SCAN": 0.04}}, {"form": "C", "W": {"height_A": -3.16, "neighbours_A": {"Mo": [2.59, 2.67, 2.68, 2.75, 2.75, 2.76, 2.78, 2.88, 3.1, 3.14, 3.15, 3.18, 3.2]}, "next_atom_beyond_those_A": 4.08, "Voronoi_volume_A3": 15.9, "from_the_nearest_Mo_site_A": 0.04, "Bader_charge_e": -0.18}, "emptiest_Mo_site_before_it_was_emptied": {"height_A": -0.94, "neighbours_A": {"Mo": [2.45, 2.75, 3.0, 3.02, 3.05], "Si": [2.52, 2.62, 2.75], "C": [2.53]}, "next_atom_beyond_those_A": 3.13, "Voronoi_volume_A3": 16.7}, "nearest_atom_to_that_site_now_A": 2.2, "W_to_that_A": 5.42, "over_the_lowest_form_eV": {"r²SCAN": 0.06}}, {"form": "D", "W": {"height_A": -3.13, "neighbours_A": {"Mo": [2.57, 2.72, 2.73, 2.75, 2.76, 2.79, 2.8, 2.88, 3.01, 3.07, 3.15, 3.15, 3.21]}, "next_atom_beyond_those_A": 4.15, "Voronoi_volume_A3": 16.0, "from_the_nearest_Mo_site_A": 0.12, "Bader_charge_e": -0.13}, "emptiest_Mo_site_before_it_was_emptied": {"height_A": -0.94, "neighbours_A": {"Mo": [2.46, 2.75, 2.91, 3.08, 3.08], "C": [2.53], "Si": [2.56, 2.59, 2.7]}, "next_atom_beyond_those_A": 3.13, "Voronoi_volume_A3": 16.5}, "nearest_atom_to_that_site_now_A": 2.23, "W_to_that_A": 4.01, "over_the_lowest_form_eV": {"r²SCAN": 0.24}}, {"form": "E", "W": {"height_A": -3.21, "neighbours_A": {"Mo": [2.51, 2.66, 2.7, 2.7, 2.73, 2.76, 2.86, 3.01, 3.06, 3.08, 3.08, 3.21]}, "next_atom_beyond_those_A": 3.99, "Voronoi_volume_A3": 16.1, "from_the_nearest_Mo_site_A": 0.23, "Bader_charge_e": -0.23}, "emptiest_Mo_site_before_it_was_emptied": {"height_A": -0.97, "neighbours_A": {"Mo": [2.5, 2.96, 2.99, 3.0, 3.05, 3.09, 3.16, 3.18, 3.19, 3.21], "C": [2.54], "Si": [2.55, 2.62, 2.72]}, "next_atom_beyond_those_A": 3.91, "Voronoi_volume_A3": 16.4}, "nearest_atom_to_that_site_now_A": 2.2, "W_to_that_A": 3.22, "over_the_lowest_form_eV": {"r²SCAN": 0.57}}], "lowest_form_over_the_lowest_state_of_W_here_eV": {"r²SCAN": 1.06, "PBEsol": 1.18, "RPBE": 1.01}, "main_hops": [{"hop": 1, "between_forms": ["one that isn't listed", "one that isn't listed"], "atoms_that_move_A": [["W", 2.23], ["Mo", 1.28]], "W_at_the_top": {"height_A": -3.06, "neighbours_A": {"Mo": [2.62, 2.68, 2.7, 2.74, 2.75, 2.75, 2.94, 3.06, 3.1, 3.23]}, "next_atom_beyond_those_A": 3.4, "Voronoi_volume_A3": 18.0, "Bader_charge_e": -0.07}, "top_over_the_lowest_form_eV": {"r²SCAN": 2.46}}, {"hop": 2, "between_forms": ["E", "one that isn't listed"], "atoms_that_move_A": [["Mo", 2.95]], "Mo_at_the_top": {"height_A": -1.25, "neighbours_A": {"Mo": [2.32, 2.7, 2.83, 2.84], "Si": [2.47], "W": [2.82]}, "next_atom_beyond_those_A": 3.02, "Voronoi_volume_A3": 18.9, "Bader_charge_e": 0.15}, "top_over_the_lowest_form_eV": {"r²SCAN": 2.5}}, {"hop": 3, "between_forms": ["one that isn't listed", "one that isn't listed"], "atoms_that_move_A": [["W", 2.67], ["Mo", 2.22], ["Mo", 2.21]], "W_at_the_top": {"height_A": -3.11, "neighbours_A": {"Mo": [2.47, 2.57, 2.63, 2.69, 2.71, 2.85, 3.09]}, "next_atom_beyond_those_A": 3.19, "Voronoi_volume_A3": 17.9, "Bader_charge_e": -0.02}, "top_over_the_lowest_form_eV": {"r²SCAN": 2.52}}, {"hop": 4, "between_forms": ["D", "E"], "atoms_that_move_A": [["W", 2.85], ["Mo", 2.26], ["Mo", 2.2]], "W_at_the_top": {"height_A": -3.09, "neighbours_A": {"Mo": [2.55, 2.56, 2.65, 2.7, 2.74, 2.78]}, "next_atom_beyond_those_A": 3.09, "Voronoi_volume_A3": 18.6, "Bader_charge_e": -0.01}, "top_over_its_two_ends_eV": {"r²SCAN": [2.3, 1.96]}, "top_over_the_lowest_form_eV": {"r²SCAN": 2.53}}], "lowest_route_along_[-111]": {"hops_in_a_repeat": 22, "repeat_A": {"[-111]": 2.73, "[1-12]": 7.72}, "highest_hop": 4, "migration_barrier_eV": {"r²SCAN": 2.53, "PBEsol": 2.25, "RPBE": 2.21}}, "lowest_route_along_[1-12]": {"hops_in_a_repeat": 22, "repeat_A": {"[-111]": 2.73, "[1-12]": 7.72}, "highest_hop": 4, "migration_barrier_eV": {"r²SCAN": 2.53, "PBEsol": 2.25, "RPBE": 2.21}}}, {"defect": "W as an interstitial, or on a site beside an interstitial Mo atom", "searched": {"PET-MAD": {"starts": 269, "forms": 113, "paths": 1380}, "r²SCAN": {"forms": 59, "paths": 12, "further_tops_looked_at": 20}}, "forms": [{"form": "A", "W": {"height_A": -3.17, "neighbours_A": {"Mo": [2.55, 2.72, 2.73, 2.73, 2.75, 2.76, 2.84, 3.01, 3.02, 3.08, 3.18, 3.2, 3.22]}, "next_atom_beyond_those_A": 3.65, "Voronoi_volume_A3": 16.1, "from_the_nearest_Mo_site_A": 0.09, "Bader_charge_e": -0.1}, "Mo_atom_farthest_off_a_site": {"height_A": -1.36, "neighbours_A": {"Si": [2.43], "Mo": [2.47, 2.53, 2.57, 2.57, 2.63]}, "next_atom_beyond_those_A": 2.92, "Voronoi_volume_A3": 15.2, "from_the_nearest_Mo_site_A": 1.37}, "W_to_that_A": 4.32, "host_atoms_well_off_their_sites": 2, "over_the_lowest_form_eV": {"r²SCAN": 0.0}}, {"form": "B", "W": {"height_A": -3.23, "neighbours_A": {"Mo": [2.65, 2.67, 2.69, 2.72, 2.72, 2.76, 2.78, 2.81, 3.06, 3.12, 3.15, 3.17, 3.18]}, "next_atom_beyond_those_A": 3.98, "Voronoi_volume_A3": 15.8, "from_the_nearest_Mo_site_A": 0.09, "Bader_charge_e": -0.15}, "Mo_atom_farthest_off_a_site": {"height_A": -1.37, "neighbours_A": {"Si": [2.44], "Mo": [2.47, 2.52, 2.56, 2.57, 2.64]}, "next_atom_beyond_those_A": 2.93, "Voronoi_volume_A3": 15.2, "from_the_nearest_Mo_site_A": 1.37}, "W_to_that_A": 4.29, "host_atoms_well_off_their_sites": 2, "over_the_lowest_form_eV": {"r²SCAN": 0.02}}, {"form": "C", "W": {"height_A": -3.3, "neighbours_A": {"Mo": [2.56, 2.66, 2.69, 2.69, 2.7, 2.73, 2.81, 2.98, 3.0, 3.11, 3.12, 3.15, 3.17, 3.23]}, "next_atom_beyond_those_A": 4.31, "Voronoi_volume_A3": 15.5, "from_the_nearest_Mo_site_A": 0.2, "Bader_charge_e": -0.11}, "Mo_atom_farthest_off_a_site": {"height_A": -1.37, "neighbours_A": {"Si": [2.43], "Mo": [2.48, 2.53, 2.56, 2.57, 2.64]}, "next_atom_beyond_those_A": 2.92, "Voronoi_volume_A3": 15.2, "from_the_nearest_Mo_site_A": 1.38}, "W_to_that_A": 2.98, "host_atoms_well_off_their_sites": 2, "over_the_lowest_form_eV": {"r²SCAN": 0.05}}, {"form": "D", "W": {"height_A": -1.31, "neighbours_A": {"Mo": [2.57, 2.58, 2.61, 2.61, 2.62, 2.94, 3.07], "Si": [2.73, 2.85, 2.92]}, "next_atom_beyond_those_A": 3.25, "Voronoi_volume_A3": 15.4, "from_the_nearest_Mo_site_A": 1.7, "Bader_charge_e": -0.07}, "host_atoms_well_off_their_sites": 2, "over_the_lowest_form_eV": {"r²SCAN": 0.37}}, {"form": "E", "W": {"height_A": -0.92, "neighbours_A": {"C": [2.54], "Si": [2.6, 2.62, 2.71], "Mo": [2.67, 2.69, 2.71, 2.87, 3.01, 3.01, 3.12, 3.18, 3.24]}, "next_atom_beyond_those_A": 3.79, "Voronoi_volume_A3": 15.8, "from_the_nearest_Mo_site_A": 0.04, "Bader_charge_e": 0.1}, "Mo_atom_farthest_off_a_site": {"height_A": -1.27, "neighbours_A": {"Mo": [2.49, 2.55, 2.55, 2.63, 2.74, 2.92, 3.13], "Si": [2.68, 2.74, 3.07]}, "next_atom_beyond_those_A": 3.16, "Voronoi_volume_A3": 15.3, "from_the_nearest_Mo_site_A": 1.33}, "W_to_that_A": 5.2, "host_atoms_well_off_their_sites": 3, "over_the_lowest_form_eV": {"r²SCAN": 0.41}}, {"form": "F", "W": {"height_A": -1.24, "neighbours_A": {"Si": [2.53, 3.04, 3.16], "Mo": [2.55, 2.61, 2.65, 2.68, 2.71, 2.84, 3.01, 3.07], "C": [3.29, 3.31]}, "next_atom_beyond_those_A": 3.77, "Voronoi_volume_A3": 15.8, "from_the_nearest_Mo_site_A": 1.6, "Bader_charge_e": -0.12}, "host_atoms_well_off_their_sites": 3, "over_the_lowest_form_eV": {"r²SCAN": 0.46}}, {"form": "G", "W": {"height_A": -1.3, "neighbours_A": {"Si": [2.49], "Mo": [2.58, 2.64, 2.66, 2.67, 2.82, 2.84, 2.97, 3.12], "C": [3.13]}, "next_atom_beyond_those_A": 3.2, "Voronoi_volume_A3": 16.6, "from_the_nearest_Mo_site_A": 1.02, "Bader_charge_e": 0.01}, "Mo_atom_farthest_off_a_site": {"height_A": -1.3, "neighbours_A": {"Mo": [2.58, 2.58, 2.61, 2.64, 2.65, 2.97, 3.08, 3.18], "Si": [2.73, 2.8, 3.13], "W": [2.97]}, "next_atom_beyond_those_A": 3.32, "Voronoi_volume_A3": 15.3, "from_the_nearest_Mo_site_A": 1.54}, "W_to_that_A": 2.97, "host_atoms_well_off_their_sites": 3, "over_the_lowest_form_eV": {"r²SCAN": 0.78}}], "lowest_form_over_the_lowest_state_of_W_here_eV": {"r²SCAN": 2.0, "PBEsol": 2.12, "RPBE": 1.88}, "main_hops": [{"hop": 1, "between_forms": ["D", "G"], "atoms_that_move_A": [["W", 2.81], ["Mo", 2.41], ["Mo", 2.38]], "W_at_the_top": {"height_A": -1.29, "neighbours_A": {"Mo": [2.45, 2.54, 2.56, 2.56, 2.74, 2.82, 2.88], "Si": [2.46]}, "next_atom_beyond_those_A": 3.22, "Voronoi_volume_A3": 15.1, "Bader_charge_e": -0.18}, "top_over_its_two_ends_eV": {"r²SCAN": [1.02, 0.6]}, "top_over_the_lowest_form_eV": {"r²SCAN": 1.38}}, {"hop": 2, "between_forms": ["F", "E"], "atoms_that_move_A": [["Mo", 2.83], ["Mo", 2.3], ["W", 1.62], ["Mo", 1.49], ["Mo", 1.21], ["Mo", 1.07], ["Mo", 0.81]], "W_at_the_top": {"height_A": -1.37, "neighbours_A": {"Si": [2.49], "Mo": [2.51, 2.51, 2.57, 2.62, 2.65, 2.75]}, "next_atom_beyond_those_A": 3.04, "Voronoi_volume_A3": 15.4, "Bader_charge_e": -0.09}, "top_over_its_two_ends_eV": {"r²SCAN": [1.65, 1.7]}, "top_over_the_lowest_form_eV": {"r²SCAN": 2.1}}], "lowest_route_along_[-111]": {"highest_hop": 1, "migration_barrier_eV": {"r²SCAN": 1.38, "PBEsol": 1.37, "RPBE": 1.32}}, "lowest_route_along_[1-12]": {"highest_hop": 2, "migration_barrier_eV": {"r²SCAN": 2.1, "PBEsol": 2.07, "RPBE": 1.97}}}], "result": {"in the perfect crystal": {"carried_in_r²SCAN_by": "W in place of Mo, with one Mo vacancy", "activation_energy_eV": {"r²SCAN": 4.71, "PBEsol": 4.47, "RPBE": 4.21}}, "along [-111]": {"carried_in_r²SCAN_by": "W as an interstitial, or on a site beside an interstitial Mo atom", "activation_energy_eV": {"r²SCAN": 3.38, "PBEsol": 3.43, "RPBE": 3.2}}, "along [1-12]": {"carried_in_r²SCAN_by": "W in place of Mo, with one Mo vacancy", "activation_energy_eV": {"r²SCAN": 3.6, "PBEsol": 3.43, "RPBE": 3.21}}, "segregation_energy_eV_negative_if_bound": {"r²SCAN": 0.0, "PBEsol": 0.0, "RPBE": 0.0}, "easiest_top_over_the_lowest_state_in_the_perfect_crystal_eV": {"r²SCAN": 3.39, "PBEsol": 3.43, "RPBE": 3.21}, "easiest_direction_less_the_perfect_crystal_eV": {"r²SCAN": -1.33, "PBEsol": -1.05, "RPBE": -1.01}, "agreement": "The methods agree on the sign. In r²SCAN, PBEsol and RPBE the activation energy is lower along the interface. They span 0.32 eV, or 24% of the largest.", "with_the_segregation_energy_counted": {"about": "That difference plus the segregation energy is the change in the activation energy of the flux of W, while it's dilute and in equilibrium with the perfect crystal. A strongly bound one soon fills its sites, and then gains less.", "easiest_direction_less_the_perfect_crystal_eV": {"r²SCAN": -1.32, "PBEsol": -1.04, "RPBE": -1.01}, "agreement": "The methods agree on the sign. In r²SCAN, PBEsol and RPBE that flux has a lower activation energy along the interface. They span 0.31 eV, or 23% of the largest."}, "log10_rates": {"about": "The common logarithm of (kT/h) exp(−E/kT), per second, with that activation energy as E. The prefactor is assumed, and entropies and correlation are left out, so it may be off by a few powers of ten.", "at_100_C": {"easiest direction": {"r²SCAN": -32.8, "PBEsol": -33.4, "RPBE": -30.3, "spread": 3.1}, "perfect crystal": {"r²SCAN": -50.7, "PBEsol": -47.5, "RPBE": -44.0, "spread": 6.7}}, "at_400_C": {"easiest direction": {"r²SCAN": -12.2, "PBEsol": -12.5, "RPBE": -10.8, "spread": 1.7}, "perfect crystal": {"r²SCAN": -22.1, "PBEsol": -20.3, "RPBE": -18.4, "spread": 3.7}}}}, "structures": {"of": "W as an interstitial, or on a site beside an interstitial Mo atom, at the interface, relaxed in r²SCAN", "cell_A": [[-2.7286, 7.7175, 0.0], [-10.9142, 0.0, 0.0], [0.1092, -0.5503, 23.1472]], "interface_at_z_A": 11.57, "symbols": "Si Si Si Si Si Si Si Si Si Si C C C C C C C C C C Mo Mo Mo Mo Mo Mo Mo Mo Mo Mo Mo Mo Si Si Si Si Si Si Si Si Si Si C C C C C C C C C C Si Si Si Si Si Si Si Si Si Si C C C C C C C C C C Si Si Si Si Si Si Si Si Si Si C C C C C C C C C C Mo Mo Mo Mo Mo Mo Mo Mo Mo Mo Mo Mo Mo Mo Mo Mo Mo Mo Mo Mo Mo Mo Mo Mo Mo Mo Mo Mo Mo Mo Mo Mo Mo Mo Mo Mo Mo Mo Mo Mo Mo Mo Mo Mo Mo Mo Mo Mo Mo Mo Mo Mo Mo Mo Mo Mo Mo Mo W", "lowest_form_A": [[2.73, -4.57, 20.08], [2.73, -1.49, 20.02], [5.46, -6.15, 20.09], [5.44, -3.02, 20.08], [8.15, -7.68, 20.03], [8.19, -4.57, 20.08], [8.18, -1.49, 20.02], [10.92, -6.15, 20.09], [10.9, -3.02, 20.08], [2.69, -7.68, 20.03], [3.64, -3.02, 20.58], [6.36, -7.69, 20.55], [6.38, -4.57, 20.77], [6.39, -1.48, 20.67], [9.07, -6.13, 20.8], [9.09, -3.02, 20.58], [11.82, -7.69, 20.55], [11.84, -4.57, 20.77], [0.93, -1.48, 20.67], [3.62, -6.13, 20.8], [1.3, -2.69, 22.59], [3.32, -7.82, 22.62], [2.3, -5.28, 22.69], [4.06, -2.7, 22.7], [6.01, -7.83, 22.69], [5.06, -5.27, 22.64], [6.76, -2.69, 22.59], [8.78, -7.82, 22.62], [7.76, -5.28, 22.69], [9.51, -2.7, 22.7], [11.47, -7.83, 22.69], [10.52, -5.27, 22.64], [2.75, -7.71, 12.59], [2.7, -4.63, 12.56], [2.68, -1.59, 12.58], [5.46, -6.18, 12.57], [5.44, -3.06, 12.6], [8.2, -7.71, 12.59], [8.11, -4.64, 12.56], [8.16, -1.52, 12.57], [10.92, -6.18, 12.59], [10.86, -3.1, 12.52], [3.64, -6.17, 13.16], [3.62, -3.1, 13.21], [6.35, -7.75, 13.16], [6.34, -4.63, 13.24], [6.37, -1.52, 13.24], [9.09, -6.16, 13.19], [9.06, -3.09, 13.15], [11.84, -7.71, 13.2], [11.81, -4.63, 13.18], [0.89, -1.56, 13.19], [0.9, -1.54, 15.07], [3.63, -6.15, 15.06], [3.62, -3.08, 15.08], [6.36, -7.72, 15.06], [6.35, -4.62, 15.1], [6.37, -1.52, 15.1], [9.09, -6.15, 15.08], [9.07, -3.07, 15.05], [11.82, -7.7, 15.08], [11.81, -4.61, 15.07], [4.54, -7.7, 15.65], [4.54, -4.62, 15.69], [4.55, -1.54, 15.68], [7.27, -6.18, 15.68], [7.28, -3.08, 15.68], [10.01, -7.68, 15.68], [9.99, -4.6, 15.67], [10.0, -1.53, 15.66], [12.73, -6.15, 15.67], [1.81, -3.08, 15.67], [1.81, -3.06, 17.56], [4.55, -7.69, 17.55], [4.54, -4.6, 17.58], [4.54, -1.52, 17.57], [7.26, -6.15, 17.57], [7.27, -3.06, 17.56], [10.01, -7.68, 17.56], [9.99, -4.59, 17.57], [10.0, -1.52, 17.56], [12.72, -6.14, 17.57], [2.72, -1.51, 18.12], [5.44, -6.13, 18.19], [5.47, -3.06, 18.18], [8.2, -7.68, 18.16], [8.18, -4.61, 18.18], [8.18, -1.51, 18.13], [10.9, -6.12, 18.19], [10.93, -3.06, 18.18], [2.74, -7.68, 18.15], [2.72, -4.61, 18.19], [11.28, -3.41, 1.7], [10.39, -0.84, 1.71], [12.22, -5.98, 1.67], [3.08, -3.43, 1.66], [2.17, -0.86, 1.7], [4.03, -5.99, 1.7], [5.82, -3.41, 1.69], [4.94, -0.84, 1.7], [6.76, -5.98, 1.66], [8.54, -3.43, 1.66], [7.63, -0.86, 1.7], [9.48, -5.99, 1.7], [10.38, -4.69, 3.89], [9.46, -2.1, 3.91], [11.28, -7.26, 3.92], [2.18, -4.69, 3.9], [1.28, -2.12, 3.9], [3.08, -7.26, 3.9], [4.91, -4.69, 3.88], [4.0, -2.11, 3.9], [5.82, -7.27, 3.91], [7.64, -4.69, 3.89], [6.74, -2.12, 3.88], [8.55, -7.25, 3.89], [9.44, -5.95, 6.11], [8.56, -3.39, 6.09], [7.63, -0.79, 6.08], [12.18, -5.96, 6.12], [11.26, -3.4, 6.12], [10.36, -0.82, 6.12], [3.97, -5.98, 6.12], [3.09, -3.4, 6.08], [2.16, -0.81, 6.1], [6.71, -5.96, 6.09], [5.81, -3.4, 6.07], [4.89, -0.81, 6.1], [8.45, -7.2, 8.34], [7.66, -4.61, 8.27], [5.79, -3.33, 10.21], [11.19, -7.2, 8.37], [10.33, -4.65, 8.35], [3.03, -7.28, 8.42], [2.19, -4.7, 8.34], [1.29, -2.16, 8.32], [5.74, -7.21, 8.35], [4.85, -4.69, 8.25], [3.99, -2.07, 8.28], [8.93, -3.19, 10.6], [3.17, -3.17, 10.48], [6.69, -0.98, 10.5], [0.66, -1.49, 10.61], [6.65, -8.21, 10.6], [12.04, -7.75, 10.67], [9.3, -6.02, 10.56], [3.75, -6.09, 10.58], [6.7, -5.62, 10.4], [11.75, -4.65, 10.62], [6.77, -2.09, 8.19], [9.49, -2.02, 8.41]], "top_of_the_easiest_route_A": [[2.73, -4.57, 20.08], [2.73, -1.49, 20.02], [5.46, -6.15, 20.09], [5.44, -3.02, 20.08], [8.15, -7.68, 20.03], [8.19, -4.57, 20.08], [8.18, -1.49, 20.02], [10.92, -6.15, 20.09], [10.9, -3.02, 20.08], [2.69, -7.68, 20.03], [3.64, -3.02, 20.58], [6.36, -7.69, 20.55], [6.38, -4.57, 20.77], [6.39, -1.48, 20.67], [9.07, -6.13, 20.8], [9.09, -3.02, 20.58], [11.82, -7.69, 20.55], [11.84, -4.57, 20.77], [0.93, -1.48, 20.67], [3.62, -6.13, 20.8], [1.3, -2.69, 22.59], [3.32, -7.82, 22.62], [2.3, -5.28, 22.69], [4.06, -2.7, 22.7], [6.01, -7.83, 22.69], [5.06, -5.27, 22.64], [6.76, -2.69, 22.59], [8.78, -7.82, 22.62], [7.76, -5.28, 22.69], [9.51, -2.7, 22.7], [11.47, -7.83, 22.69], [10.52, -5.27, 22.64], [2.68, -7.83, 12.52], [2.64, -4.69, 12.58], [2.64, -1.59, 12.6], [5.4, -6.38, 12.54], [5.36, -3.25, 12.58], [8.12, -7.82, 12.64], [8.12, -4.77, 12.54], [8.13, -1.66, 12.58], [10.86, -6.29, 12.61], [10.82, -3.19, 12.63], [3.56, -6.26, 13.15], [3.56, -3.17, 13.17], [6.32, -7.83, 13.3], [6.3, -4.79, 13.16], [6.32, -1.68, 13.2], [9.05, -6.28, 13.22], [9.02, -3.21, 13.19], [11.78, -7.82, 13.18], [11.76, -4.73, 13.2], [0.84, -1.64, 13.23], [0.85, -1.59, 15.1], [3.58, -6.22, 15.05], [3.59, -3.13, 15.07], [6.32, -7.78, 15.13], [6.32, -4.71, 15.05], [6.33, -1.62, 15.08], [9.05, -6.22, 15.1], [9.03, -3.15, 15.08], [11.78, -7.78, 15.07], [11.78, -4.68, 15.09], [4.5, -7.75, 15.68], [4.5, -4.68, 15.66], [4.52, -1.6, 15.69], [7.24, -6.22, 15.7], [7.23, -3.16, 15.67], [9.97, -7.77, 15.67], [9.97, -4.67, 15.69], [9.96, -1.6, 15.68], [12.69, -6.22, 15.67], [1.78, -3.14, 15.67], [1.8, -3.1, 17.56], [4.52, -7.72, 17.56], [4.52, -4.63, 17.57], [4.53, -1.56, 17.58], [7.24, -6.18, 17.58], [7.25, -3.11, 17.56], [9.98, -7.73, 17.56], [9.98, -4.63, 17.58], [9.97, -1.56, 17.57], [12.7, -6.18, 17.57], [2.7, -1.54, 18.13], [5.42, -6.16, 18.19], [5.45, -3.1, 18.18], [8.18, -7.71, 18.16], [8.16, -4.64, 18.19], [8.16, -1.55, 18.13], [10.88, -6.16, 18.19], [10.91, -3.09, 18.18], [2.72, -7.72, 18.16], [2.7, -4.64, 18.18], [11.3, -3.37, 1.69], [10.42, -0.8, 1.7], [12.24, -5.94, 1.66], [3.11, -3.39, 1.65], [2.2, -0.82, 1.7], [4.05, -5.95, 1.7], [5.84, -3.37, 1.69], [4.96, -0.8, 1.7], [6.78, -5.94, 1.67], [8.56, -3.39, 1.65], [7.66, -0.82, 1.7], [9.51, -5.95, 1.7], [10.41, -4.6, 3.88], [9.51, -2.03, 3.9], [11.33, -7.19, 3.91], [2.23, -4.62, 3.89], [1.33, -2.05, 3.89], [3.14, -7.18, 3.89], [4.96, -4.61, 3.88], [4.05, -2.04, 3.91], [5.86, -7.18, 3.9], [7.68, -4.6, 3.88], [6.79, -2.05, 3.89], [8.59, -7.18, 3.87], [9.53, -5.81, 6.07], [8.61, -3.27, 6.11], [7.72, -0.69, 6.06], [12.26, -5.83, 6.1], [11.35, -3.28, 6.1], [10.44, -0.7, 6.1], [4.04, -5.82, 6.11], [3.18, -3.28, 6.11], [2.24, -0.7, 6.08], [6.78, -5.82, 6.08], [5.9, -3.27, 6.12], [4.97, -0.71, 6.07], [8.65, -7.02, 8.13], [6.86, -1.87, 8.32], [11.34, -7.01, 8.33], [10.46, -4.46, 8.36], [9.53, -1.92, 8.31], [3.07, -7.12, 8.36], [2.28, -4.5, 8.39], [1.44, -1.98, 8.24], [5.8, -7.01, 8.19], [4.98, -4.51, 8.4], [4.15, -1.93, 8.33], [8.83, -3.26, 10.56], [3.45, -3.12, 10.58], [6.3, -1.93, 10.73], [0.25, -1.98, 10.46], [5.04, -8.23, 10.34], [11.85, -7.9, 10.64], [9.44, -6.13, 10.49], [3.58, -6.1, 10.64], [6.37, -5.03, 10.62], [11.76, -4.71, 10.68], [7.72, -4.48, 8.39], [7.44, -7.68, 10.28]]}, "notes_on_the_results": {"doubts": ["For W in place of Mo, with one Mo vacancy, at the interface: its highest hop along [-111] moves 3 atoms at once, by 7.3 Å in all, in a cell only 8.2 Å wide, so its barrier may depend on that width.", "For W in place of Mo, with one Mo vacancy, at the interface: its highest hop along [1-12] moves 3 atoms at once, by 7.3 Å in all, in a cell only 8.2 Å wide, so its barrier may depend on that width.", "For W as an interstitial, or on a site beside an interstitial Mo atom, at the interface: its highest hop along [-111] moves 3 atoms at once, by 7.6 Å in all, in a cell only 8.2 Å wide, so its barrier may depend on that width.", "For W as an interstitial, or on a site beside an interstitial Mo atom, at the interface: its highest hop along [1-12] moves 7 atoms at once, by 11.3 Å in all, in a cell only 8.2 Å wide, so its barrier may depend on that width."]}, "run_times": ["search for forms and paths on the learned potential PET-MAD, 27 runs (127 to 151 atoms): 2 to 3,818 s each on 8 vCPUs (AMD EPYC, Intel Xeon).", "search for forms and paths on the learned potential PET-MAD, 2 runs (149 to 151 atoms): 3,974 to 7,751 s each on 16 vCPUs (AMD EPYC, Intel Xeon).", "force constants on the learned potential PET-MAD, from which DFT's optimiser starts, 26 runs (149 to 151 atoms): 31 to 386 s each on 8 vCPUs (AMD EPYC, Intel Xeon).", "r²SCAN relaxations of forms, paths and saddles in the DFT code, 29 runs (149 to 151 atoms): 12 to 270 s each on one H100.", "r²SCAN single point, with a search for lower electronic states, in the DFT code, 25 runs (127 to 151 atoms): 32 to 59 s each on one H100.", "PBEsol stresses of the perfect crystal, for its lattice, in the DFT code (1 atoms): 5 s on 16 vCPUs (AMD EPYC).", "PBEsol single point, with a search for lower electronic states, in the DFT code, 14 runs (127 to 151 atoms): 20 to 35 s each on one H100.", "RPBE stresses of the perfect crystal, for its lattice, in the DFT code (1 atoms): 4 s on 16 vCPUs (AMD EPYC).", "RPBE single point, with a search for lower electronic states, in the DFT code, 14 runs (127 to 151 atoms): 18 to 34 s each on one H100.", "r²SCAN single point, with a search for lower electronic states, in the DFT code (150 atoms): 35 s on one H200.", "PBEsol single point, with a search for lower electronic states, in the DFT code, 2 runs (128 to 150 atoms): 23 to 24 s each on one H200.", "RPBE single point, with a search for lower electronic states, in the DFT code, 2 runs (128 to 150 atoms): 18 to 21 s each on one H200.", "r²SCAN relaxations of forms, paths and saddles in the DFT code, 7 runs (127 to 128 atoms): 433 to 1,752 s each on 8 vCPUs (Intel Xeon).", "r²SCAN single point, with a search for lower electronic states, in the DFT code (128 atoms): 265 s on 16 vCPUs (AMD EPYC)."]}